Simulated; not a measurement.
{"property": "nucleation of a metal on a surface: a small cluster, flat against heaped", "metal": "W", "atoms": 6, "substrate": "TiN(111), with a full layer of F in the places of the next N", "series": ["W clusters on TiN(111), with a full layer of F in the places of the next N, by the number of atoms", "Clusters of 6 atoms on TiN(111), with a full layer of F in the places of the next N, by the metal", "Clusters of 6 W atoms, by the substrate"], "slab": "The slab was cut from the bulk crystal, with 7 atomic layers, of which 4 are Ti. The lowest 3 are held at the bulk's places. A held layer of O covers its back. Its cell has 108 atoms. The full, ordered layer is an idealised ending.", "method": "Plane-wave PAW DFT, with a dipole correction, a 3×3 k-mesh and 0.15 eV of Gaussian smearing, from which the energies are extrapolated to none. r²SCAN+rVV10 (cutoff 570 eV) chose the structures. RPBE (510 eV) and PBEsol (510 eV) relaxed those again wherever they give a value, with no wider search. All are on r²SCAN+rVV10's lattice. In the DFT code each final energy had a search for lower electronic states with collinear spins, which doesn't try every magnetic order. There is no spin–orbit, zero-point or thermal term, and no vibrations were calculated. The free atom is in each method's lowest state, which needn't be the real atom's.", "search": "The learned potentials PET-MAD-S v1.6.0 and PET-OMat-S v1.0.0 (with D3) and a third one relaxed 506 random, grown and altered starts, and any that split or came within 4.3 Å of its periodic image was dropped. r²SCAN+rVV10 at 450 eV on a 2×2 k-mesh shifted off Γ began to relax 18 of their low structures, and went on with 7, of which 2 had the full settings. A potential also chose some of the relaxations' steps, but every structure here ends on DFT's own forces (at most 0.06 eV/Å, or 0.08 in the other relaxed methods).", "definitions": "A cluster is heaped if an atom sits on top of others, or stands over 1.2 Å above one and clearly further from the slab, so an upright one counts. Any other is called flat, and can be tilted, puckered or even three-dimensional. Either may be a saddle. One under which a bond of the slab has parted counts apart, as reacted. Reactions, alloying and defects weren't searched for. But for their difference, the energies are of the lower of flat and heaped, and a positive binding is a gain.", "known_errors": "This method missed our own marks against measurements. In r²SCAN+rVV10, dimers' binding on metals had a median error of 47% (0.09 eV; always guessing the measured median gives 34%), too strong in 6 of 14, with the right sign in 10 of 11 changes over 0.1 eV. Lone atoms' binding, nearly all on metals, had a median error of 26% (0.53 eV; always guessing the measured median gives 15%), too strong in 21 of 26, with the right sign in 48 of 62 changes over 0.1 eV. Whether the flat cluster of six is the lower gave the observed wetting in 50 of 59 pairs, and wrongly said 'wets' in 9 and 'does not wet' in 0, while guessing that metals alone are wetted gets 50. No nitride, silica or passivated face was among these. A search of twice the effort from another seed, on 25 random pairs of this sort, ended over 0.1 eV lower for 8 of 129 structures and as much higher for 1 (by at most 1.2 eV, or 11% of that one's binding against free atoms). It found 6 forms that the first hadn't, and missed 3. With a denser mesh (and a metal one layer thicker) or a wider sheet, the binding per atom of 12 clusters of four against free atoms moved by at most 0.09 eV (2%). Heaped less flat moved by at most 0.11 eV (10% of its mean size), but for one case whose new search missed the lowest heap, by 2.0 eV.", "doubts": ["Some of these results are doubtful; see the notes after them."], "energies_eV": {"binding per atom, against lone adatoms": {"r²SCAN+rVV10": 4.34, "RPBE": 4.37}, "binding of the last atom, against a lone adatom": {"r²SCAN+rVV10": 6.1, "RPBE": 5.79}, "energy per atom over the bulk metal": {"r²SCAN+rVV10": 3.79, "RPBE": 3.26}, "binding per atom, against free atoms": {"r²SCAN+rVV10": 4.56, "RPBE": 4.4}, "binding against two clusters, of 4 and 2 atoms": {"r²SCAN+rVV10": 8.27, "RPBE": 7.43}, "binding against two clusters, of 3 and 3 atoms": {"r²SCAN+rVV10": 8.81, "RPBE": 7.6}}, "agreement_on_the_sign": {"binding per atom, against lone adatoms": "all 2 methods agree"}, "changes_of_form": ["In PBEsol the heaped cluster reacted with the surface.", "Of the heaped structures that r²SCAN+rVV10 followed, 3 reacted with the surface. So the one that is given may be barely stable, or a saddle."], "forms_not_found": {"flat": "Of the flat structures that r²SCAN+rVV10 followed, 2 became heaped."}, "reacted_over_the_lowest_intact_in_r²SCAN+rVV10_eV": -6.31, "structures_in_r²SCAN+rVV10": {"surface_cell_ang": [[10.35, 0.0], [-5.17, 8.96]], "heaped": {"shape": "three-dimensional", "raised_atoms": 3, "distances_between_neighbours_ang": [2.37, 2.38, 2.4, 2.42, 2.43, 2.43, 2.43, 2.44, 2.44, 2.8, 2.82, 2.83], "each_atom's_nearest_in_the_slab_ang": ["F 2.13", "F 2.13", "F 2.12", "F 4.39", "F 4.33", "F 4.38"], "heights_over_the_clean_slab's_highest_atom_but_H_ang": [2.26, 2.26, 2.26, 4.49, 4.43, 4.49], "largest_move_of_a_slab_atom_but_H_ang": 0.51, "bader_charge_e": 1.02, "atoms'_Hirshfeld_moments_muB": [0.2, 0.0, 0.1, 0.2, 0.3, 0.1], "moment_of_the_cell_muB": 0.8, "work_function_eV": 3.02, "binding_within_the_cluster_lifted_off_and_frozen_eV": 24.98, "binding_of_that_frozen_cluster_to_the_slab_eV": 2.41, "distance_to_its_periodic_image_ang": 7.9, "atoms_from_its_middle_ang": ["W 0.49 -1.32 -1.10", "W 0.85 1.08 -1.10", "W -1.37 0.24 -1.10", "W -0.08 1.39 1.12", "W 1.27 -0.65 1.06", "W -1.15 -0.73 1.13"], "nearest_slab_atoms_ang": ["F -2.13 0.04 -3.08", "F 1.04 -1.88 -3.08", "F 1.13 1.83 -3.08"]}, "reacted": {"shape": "three-dimensional", "distances_between_neighbours_ang": [2.44, 2.46, 2.46, 2.48, 2.48, 2.48, 2.55, 2.63, 2.72, 2.77], "each_atom's_nearest_in_the_slab_ang": ["F 1.89", "F 1.88", "F 2.28", "Ti 3.52", "F 1.88", "F 1.96"], "heights_over_the_clean_slab's_highest_atom_but_H_ang": [1.28, 1.31, 1.07, 2.5, 1.25, 0.98], "slab_bonds_parted": {"F–Ti": 13}, "largest_move_of_a_slab_atom_but_H_ang": 3.27, "bader_charge_e": 0.91, "atoms'_Hirshfeld_moments_muB": [0.0, 0.0, 0.0, 0.0, 0.0, 0.0], "moment_of_the_cell_muB": 0.2, "work_function_eV": 4.52, "distance_to_its_periodic_image_ang": 6.3, "atoms_from_its_middle_ang": ["W -1.30 -1.67 -0.12", "W -1.99 0.96 -0.09", "W 0.13 2.16 -0.33", "W -0.06 0.07 1.10", "W 2.07 0.39 -0.15", "W 1.15 -1.91 -0.42"], "nearest_slab_atoms_ang": ["F 3.61 0.54 0.91", "F -3.33 1.78 0.96", "F -2.18 -2.98 0.92", "F 2.17 -3.57 -0.27", "F 1.48 3.71 -1.32", "F -3.89 0.51 -1.39", "Ti -0.19 -2.41 -2.62", "Ti -0.17 0.52 -2.39", "Ti 2.31 -0.96 -2.62", "Ti -0.21 3.47 -2.69", "Ti -2.68 1.97 -2.57", "F -1.15 -4.12 -1.43", "Ti -2.65 -0.90 -2.50", "F -3.69 -2.46 -1.44", "F 4.23 -0.99 -1.44", "Ti 2.32 1.95 -2.60", "F 4.12 2.04 -1.43", "Ti 2.32 -3.87 -2.42", "F -0.89 5.03 -1.45", "F -3.76 3.38 -1.46"]}}, "lone_adatom": {"binding_against_the_free_atom_eV": {"r²SCAN+rVV10": 0.23, "RPBE": 0.03, "PBEsol": 0.08}, "in_r²SCAN+rVV10": {"each_atom's_nearest_in_the_slab_ang": ["F 3.10, F 3.15"], "heights_over_the_clean_slab's_highest_atom_but_H_ang": [2.73], "largest_move_of_a_slab_atom_but_H_ang": 0.03, "bader_charge_e": 0.13, "atoms'_Hirshfeld_moments_muB": [5.7], "moment_of_the_cell_muB": 6.0, "work_function_eV": 4.22}}, "free_atom's_unpaired_electrons": {"r²SCAN+rVV10": 6.0, "RPBE": 6.0, "PBEsol": 6.0}, "bulk_metal_cohesive_energy_eV": {"r²SCAN+rVV10": 8.35, "RPBE": 7.66, "PBEsol": 9.14}, "clean_slab_in_r²SCAN+rVV10": {"work_function_eV": 4.28}, "other_runs": "Those of the lone adatom, the clean slab and the other references are in this pair's record of two atoms, and each smaller cluster's in its own.", "notes_on_the_results": {"doubts": ["With 4, 5 and 6 W a learned potential gave a lower structure that came too near its periodic image, such as an endless chain, so a larger cell may hold a lower and longer shape.", "With 1, 2, 3, 4, 5 and 6 W a reacted structure lies lower in r²SCAN+rVV10, so the intact ones that the energies use are only metastable."]}, "run_times": ["relaxations with a learned potential, and not DFT, 4 runs (114 atoms): 1 to 53 s each on one shared H100.", "search for a cluster's structures on the learned potential PET-MAD-S v1.6.0 (114 atoms): 1,501 s on 8 vCPUs (AMD EPYC).", "search for a cluster's structures on the learned potential PET-OMat-S v1.0.0 (114 atoms): 971 s on 8 vCPUs (AMD EPYC).", "r²SCAN+rVV10 points of a first look at a cluster (first steps chosen on PET-OMat-S v1.0.0, corrected to them), in the DFT code, 6 runs (114 atoms): 178 to 560 s each on 16 vCPUs (AMD EPYC, AMD EPYC 9755, Intel Xeon, Intel Xeon 6975P-C, Intel Xeon Platinum 8488C).", "r²SCAN+rVV10 points of a first look at a cluster, in the DFT code, 10 runs (114 atoms): 127 to 719 s each on 16 vCPUs (AMD EPYC, AMD EPYC 9755, AMD EPYC 9R45, Intel Xeon, Intel Xeon Platinum 8488C).", "r²SCAN+rVV10 points of a first look at a cluster (first steps chosen on PET-MAD-S v1.6.0, corrected to them), in the DFT code, 2 runs (114 atoms): 238 to 283 s each on 16 vCPUs (AMD EPYC, Intel Xeon).", "r²SCAN+rVV10 points that relax a cluster (first steps chosen on PET-OMat-S v1.0.0, corrected to them), in the DFT code, 4 runs (114 atoms): 1,783 to 4,953 s each on 16 vCPUs (AMD EPYC, AMD EPYC 9755, Intel Xeon).", "r²SCAN+rVV10 points that relax a cluster, in the DFT code (114 atoms): 1,543 s on 16 vCPUs (AMD EPYC).", "r²SCAN+rVV10 points that relax a cluster, with the search for lower states, in the DFT code, 2 runs (114 atoms): 1,214 to 3,337 s each on 32 vCPUs (AMD EPYC 9755, Intel Xeon).", "RPBE points that relax a cluster, with the search for lower states, in the DFT code (114 atoms): 2,061 s on 32 vCPUs (AMD EPYC 9755).", "PBEsol points that relax a cluster, with the search for lower states, in the DFT code, 2 runs (114 atoms): 772 to 2,693 s each on 32 vCPUs (AMD EPYC 9755).", "r²SCAN+rVV10 single points of a cluster lifted off its slab, with the search for lower states, in the DFT code (6 atoms): 822 s on 8 vCPUs (AMD EPYC 9755)."]}